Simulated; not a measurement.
{"property": "local vibrational modes of a defect", "host": "silicon", "formula": "Si", "defect": "Mg on a site of Si", "symbol": "Mg_Si", "charge": "-1", "space_group_of_the_host": "Fd-3m", "series": ["Local modes of an atom on a site of Si in silicon", "Local modes of Mg_Si in silicon, by charge", "Local modes of Mg_Si(-1) across hosts"], "method": "Every value is calculated by DFT, and not measured, in the plane-wave PAW program VASP 6.6.1, and is in the meta-GGA r²SCAN unless it's under another method's name. The cell has 216 sites, on the lattice of r²SCAN in our DFT code, with one mean-value k-point, a cutoff of 500 eV and the PAW files Mg and Si. Its charge has a uniform background, and its forces no correction for that. Each run began with a rough one in PBEsol, from neutral atoms, whose mismatch in charge can set off a BRMIX warning there. The form and spin that it starts from were the lowest at this charge in HSE06, in a search of many sites, shapes and spins in our DFT code, in which this charge is stable for some Fermi levels. That leaves out states whose carrier spreads into the host's bands. Such a search misses a lower form in about 4% of cases. r²SCAN relaxed that start, and moved the light atom (Mg#1) by ±0.02 Å along three axes. The other force constants began as the perfect supercell's in r²SCAN, with guessed springs for new bonds. Those that a local mode needs were then calculated, by further moves along it, until at least 95% of it lay along calculated moves. That analysis is by our own code. To compare methods, r²SCAN, the screened hybrid HSE06 and the GGAs PBEsol and RPBE were each set to relax the defect in a cell of 64 sites with one k-point, and to move one light atom there along its stiffest axis. All keep that one lattice. Each method's own would change its values. There is no dispersion term, spin–orbit coupling, temperature or zero-point expansion of the lattice.", "lab_check": "For modes of heavier atoms, r²SCAN passed a check against 45 measured lines in semiconductors, with none in an oxide. It found no mode for one. Its harmonic values of the rest were 2.0% off on average and 9% at worst, and its changes between defects in one host were 8% off, with the right sign in 269 of the 270 that were over 3%. HSE06 was about 2% off, and PBEsol and RPBE 3 to 4% too low. Over both H and heavier atoms, 45 isotope shifts were 4.6% off. Most of the measured lines were read in abstracts, reviews and tables, and no mode in a gap of the host's bands was among them.", "known_error": "In four defects in silicon, a 2×2×2 k-mesh changed the local modes in this cell by at most 1.3%. But it changed the two of H beside Pt by 6% and 25%, and H beside Ag didn't converge on it, so a defect with a deep level and a soft bond can be much further off. Harder PAW files at 950 eV changed 115 defects' modes by 0.5% on average and 7% at most. Moving every atom changed three defects' by at most 0.2%. A mode near a band's edge can count as local in one cell and not in another, and one can be missed if it's weakly localised, above all in a gap, or if it lies mostly on a displaced neighbour. Under 1,000 cm⁻¹ HSE06's values, which come from its forces, are now and then rough. ", "definitions": "A local mode here lies outside the perfect crystal's phonon bands (over 1% above their top, or in a gap and 2.5% clear of them), and has at least 30% of its kinetic energy on the light atoms and their neighbours. The defect's other atoms may have modes of their own, which are given apart, and only where they were calculated and lie over 2% above the bands. The point group is that of the atoms within about 3 Å of the defect, to 0.05 Å. Modes that it makes degenerate are given as one, at their mean, since the cell's shape and its k-points can split them, and can lower the point group too. Wavenumbers are harmonic unless they're called anharmonic, and are for each element's commonest isotope. Whether a mode shows in infrared absorption or Raman scattering isn't calculated. A light atom's force constants and own wavenumbers are with every other atom held, along its three principal axes, and aren't lines of a spectrum. Its quartiles are those of the wavenumbers among which its kinetic energy along that axis is shared once all atoms move. Inside the host's bands these are rough, since they rest mostly on the perfect crystal's force constants, and are no sharp lines. A small v is a vacancy.", "notes": ["In r²SCAN an empty level lies only 0.22 eV above a filled one of the same spin, which can soften its modes too much."], "structure_in_r²SCAN": {"shape": "One Mg lies on a 4-fold site of Si, with 4 Si at 2.50 to 2.62 Å.", "point_group": "C3v, but within 0.15 Å of Td", "atoms_Å": {"Mg#1": "0.000 0.000 0.000", "Si#2": "-1.431 -1.471 1.428", "Si#3": "1.498 1.419 1.426", "Si#4": "-1.429 1.417 -1.500", "Si#5": "1.515 -1.497 -1.521"}, "largest_force_left_eV/Å": 0.008}, "electrons_in_r²SCAN": {"net_spin_μB": 1, "moments_in_the_atoms'_spheres_μB": {"Si#5": 0.15}, "least_gap_within_one_spin_at_the_k_point_eV": 0.22, "energies_of_other_net_spins_above_it_unrelaxed_with_64_sites_and_one_k_point_eV": {"3 μB": 0.86}}, "top_of_the_host's_phonon_bands_in_r²SCAN": "519 cm⁻¹, from the force constants of a perfect cell of 216 sites.", "local_modes": "In r²SCAN none was found about Mg#1, whose motion is shared among the host's own modes, or only weakly localised.", "light_atoms_in_r²SCAN": [{"atom": "Mg#1", "neighbours_Å": {"Si#2": 2.5, "Si#3": 2.508, "Si#4": 2.51, "Si#5": 2.617}, "principal_axes": [{"axis": "-0.49 -0.74 0.46", "force_constant_eV/Å²": 8.4, "own_wavenumber_cm⁻¹": 309, "quartiles_cm⁻¹": [130, 300, 410]}, {"axis": "0.69 -0.01 0.72", "force_constant_eV/Å²": 7.19, "own_wavenumber_cm⁻¹": 286, "quartiles_cm⁻¹": [130, 290, 370]}, {"axis": "0.53 -0.68 -0.51", "force_constant_eV/Å²": 5.43, "own_wavenumber_cm⁻¹": 248, "quartiles_cm⁻¹": [130, 220, 310]}]}], "own_wavenumber_of_Mg#1_along_its_stiffest_axis": {"by_method_with_64_sites_and_one_k_point_cm⁻¹": {"r²SCAN": 308, "HSE06": 308, "PBEsol": 293, "RPBE": 301}, "methods'_range_as_%_of_their_mean": 5.2}, "bonds_by_method_with_64_sites_and_one_k_point_Å": {"mean from Mg#1 to Si#2, Si#3 and Si#4": {"r²SCAN": 2.495, "HSE06": 2.495, "PBEsol": 2.5, "RPBE": 2.497}}, "host_crystal": {"primitive_cell_Å": ["0.0000 2.7221 -2.7221", "-2.7221 -2.7221 0.0000", "0.0000 2.7221 2.7221"], "supercell_matrices": {"216 sites": [[-3, -6, -3], [-3, 0, 3], [-3, 0, -3]], "64 sites": [[-2, -4, -2], [-2, 0, 2], [-2, 0, -2]]}}, "run_times": ["r²SCAN relaxation, force constants and local modes, in VASP, in the main cell (216 atoms): 3,440 s on 32 vCPUs (AMD EPYC).", "r²SCAN relaxation and displacements, in VASP, in the small cell (64 atoms): 676 s on 16 vCPUs (AMD EPYC).", "HSE06 relaxation and displacements, in VASP, in the small cell (64 atoms): 460 s on 32 vCPUs (Intel Xeon).", "PBEsol relaxation and displacements, in VASP, in the small cell (64 atoms): 172 s on 16 vCPUs (AMD EPYC).", "RPBE relaxation and displacements, in VASP, in the small cell (64 atoms): 201 s on 16 vCPUs (AMD EPYC).", "r²SCAN single point at another spin, in VASP, in the small cell (64 atoms): 42 s on 16 vCPUs (AMD EPYC)."]}